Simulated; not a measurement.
{"formula": "KRa2BiO5", "space_group": "Immm", "property": "effective masses", "method": {"name": "r²SCAN without spin–orbit coupling or phonons, as the bare bands' conductivity masses, averaged over each edge's carriers at 300 K", "program": "The DFT code and BoltzTraP2 26.3.1"}, "notes": ["A carrier's mass is the harmonic mean over directions.", "The distance to the next band is the least at one k-point, among the states within 0.1 eV of the edge.", "Spin–orbit coupling on its heavy atoms can change the masses markedly.", "Coordinates of k are in the reciprocal axes of the conventional cell.", "The remaining notes are on the crystal's structure and ground state.", "Nearly all the compounds of Ra from which the hull is built are copies of like elements' compounds, so a missing competing phase is likelier than usual.", "The gap in r²SCAN is typically 20 to 30% too narrow, by our tests."], "caution": "Some of these results are doubtful; see the notes after them.", "values": {"electron_mass_mₑ": 0.59, "electron_masses_by_direction_mₑ": {"along c": 0.49, "along a": 0.49, "along b": 0.99}, "electron_density_of_states_mass_mₑ": 0.59, "effective_density_of_conduction_states_at_300_K_per_cm3": 1.1e+19, "conduction_bottom_at": "Γ", "distance_to_the_next_conduction_band_eV": 2.26, "hole_mass_mₑ": 3.3, "hole_masses_by_direction_mₑ": {"along c": 2.9, "along a": 3.1, "along b": 4.4}, "hole_density_of_states_mass_mₑ": 6.2, "effective_density_of_valence_states_at_300_K_per_cm3": 3.9e+20, "valence_top_at": "zone-boundary point k = (0.5, 0, 0.5)", "distance_to_the_next_valence_band_eV": 0.07}, "structure": {"cell": {"a": 4.316, "b": 6.604, "c": 12.533}, "sites": [["K", "2a", 0, 0, 0], ["Ra", "4j", 0.5, 0, 0.2765], ["Bi", "2c", 0.5, 0.5, 0], ["O", "2d", 0.5, 0, 0.5], ["O", "8l", 0, 0.2178, 0.3759]], "relaxed_in": "r²SCAN", "starting_structure": "a guess, made by putting other elements into another crystal's structure, with its cell estimated from like compounds, by learned potentials and a fit to DFT's volumes"}, "ground_state": {"method": "r²SCAN", "program": "dft", "energy_above_hull_meV_per_atom": 10, "magnetic_order": "none"}, "notes_on_the_results": {"notes": ["The valence band comes within 0.02 eV of its top at Γ too."], "on_the_method": {"known_error": "We have no test on bands as narrow as its holes', whose masses depend strongly on the functional, and whose real carriers often hop as small polarons, while in our tests the electrons' masses of 12 semiconductors were 8% off HSE06's."}}, "run_times": {"this_property": ["r²SCAN single point with band energies (9 atoms, 48 k-points, bands at 65 k-points): 23 s on 4 vCPUs (Intel Xeon).", "r²SCAN single point with band energies, 4 runs (9 atoms, 48 k-points): from 7 s (bands at 264 k-points) to 29 s (bands at 320 k-points) on 16 vCPUs, summing to 67 s.", "BoltzTraP2, band interpolation and Boltzmann transport (9 atoms, 5 bands, 576 irreducible k-points): 6 s on 4 vCPUs (AMD EPYC).", "Together these used 20 vCPU-minutes."]}}